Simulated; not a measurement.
{"formula": "La6CO5", "space_group": "C2/m", "property": "plasma frequency and Fermi velocity", "method": {"name": "r²SCAN", "program": "The DFT code and BoltzTraP2 26.3.1", "known_error": "In our tests on 28 metals, its plasma frequencies missed the measured ones by 13% in the median and were mostly too high, most of all in the magnets Fe and FeSn, at 1.7 and 2.6 times the measured."}, "notes": ["BoltzTraP2 interpolated the bands from 2114 irreducible k-points. The sums over the Fermi surface are at 300 K, without spin–orbit coupling. The plasma frequency is Drude's, unscreened. All electrons are taken to have one mean free path λ, which isn't calculated. Correlations that make electrons heavier are left out."], "structure": {"cell": {"a": 6.379, "b": 11.062, "c": 6.393, "beta": 109.57}, "sites": [["La", "4i", 0.2504, 0, 0.7514], ["La", "8j", 0.2491, 0.166, 0.2498], ["C", "2a", 0, 0, 0], ["O", "2d", 0, 0.5, 0.5], ["O", "4g", 0, 0.3323, 0], ["O", "4h", 0, 0.159, 0.5]], "relaxed_in": "r²SCAN", "starting_structure": "a guess, made by putting other elements into another crystal's structure, and relaxing or resizing it with learned potentials"}, "values": {"plasma_frequency_eV": 4.88, "rms_fermi_velocity_1e5_m_per_s": 6.85, "resistivity_times_mean_free_path_1e-16_ohm_m2": 14.8, "lowest_plasma_frequency_eV": 4.69, "highest_plasma_frequency_eV": 5.04, "resistivity_times_mean_free_path_along_best_axis_1e-16_ohm_m2": 13.9, "resistivity_times_mean_free_path_along_worst_axis_1e-16_ohm_m2": 15.8}, "ground_state": {"method": "r²SCAN", "program": "dft", "energy_above_hull_meV_per_atom": 0, "magnetic_order": "none"}, "notes_on_the_results": {"notes": ["The plasma frequency is 5.04 eV at 17° from the normal to the bc plane, 4.89 at 17° from c and 4.69 along b, with a root mean square of 4.88. On their own k-mesh, these sums have 0.34 states per eV and atom at the Fermi level.", "The resistivity times λ is 13.9 × 10⁻¹⁶ Ω m² at 11° from [101], 14.8 at 10° from [10−1] and 15.8 along b, with a harmonic mean of 14.8."]}, "run_times": {"this_property": ["r²SCAN single point with band energies, 8 runs (12 atoms, 6×6×6 k-mesh): from 14 s (bands at 109 k-points) to 48 s (bands at 1,057 k-points) on 16 vCPUs (AMD EPYC), summing to 3.6 min.", "BoltzTraP2, band interpolation and Boltzmann transport, 4 runs (12 atoms, 6 bands): from 7 s (109 irreducible k-points) to 28 s (2,114 irreducible k-points) on 4 vCPUs (AMD EPYC), summing to 51 s.", "Together these used 61 vCPU-minutes."]}}